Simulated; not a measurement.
{"property": "nucleation of a metal on a surface: a small cluster, flat against heaped", "metal": "Mg", "atoms": 2, "substrate": "bare C54-TiSi₂(001)", "series": ["Mg clusters on bare C54-TiSi₂(001), by the number of atoms", "Clusters of 2 atoms on bare C54-TiSi₂(001), by the metal", "Clusters of 2 Mg atoms, by the substrate"], "slab": "The slab was cut from the bulk crystal, with 4 atomic layers. The lowest 2 are held at the bulk's places. Its cell has 96 atoms. This four-layer slab takes a slight (2×1) distortion, which is calculated and not a measured one. This clean face is only metastable. ", "method": "Plane-wave PAW DFT, with a dipole correction, a 3×3 k-mesh and 0.15 eV of Gaussian smearing, from which the energies are extrapolated to none. r²SCAN+rVV10 (cutoff 450 eV) chose the structures. RPBE (420 eV) and PBEsol (420 eV) relaxed those again wherever they give a value, with no wider search. All are on r²SCAN+rVV10's lattice. In the DFT code each final energy had a search for lower electronic states with collinear spins, which doesn't try every magnetic order. There is no spin–orbit, zero-point or thermal term, and no vibrations were calculated. The free atom is in each method's lowest state, which needn't be the real atom's.", "search": "The learned potentials PET-MAD-S v1.6.0 and PET-OMat-S v1.0.0 (with D3) and a third one relaxed 350 random, grown and altered starts, and any that split or came within 4.3 Å of its periodic image was dropped. r²SCAN+rVV10 at 450 eV on a 2×2 k-mesh shifted off Γ began to relax 15 of their low structures, and went on with 9, of which 6 had the full settings. A potential also chose some of the relaxations' steps, but every structure here ends on DFT's own forces (at most 0.06 eV/Å, or 0.08 in the other relaxed methods).", "definitions": "A cluster is heaped if an atom sits on top of others, or stands over 1.2 Å above one and clearly further from the slab, so an upright one counts. Any other is called flat, and can be tilted, puckered or even three-dimensional. Either may be a saddle. One under which a bond of the slab has parted counts apart, as reacted. Reactions, alloying and defects weren't searched for. But for their difference, the energies are of the lower of flat and heaped, and a positive binding is a gain.", "known_errors": "This method missed our own marks against measurements. In r²SCAN+rVV10, dimers' binding on metals had a median error of 47% (0.09 eV; always guessing the measured median gives 34%), too strong in 6 of 14, with the right sign in 10 of 11 changes over 0.1 eV. Lone atoms' binding, nearly all on metals, had a median error of 26% (0.53 eV; always guessing the measured median gives 15%), too strong in 21 of 26, with the right sign in 48 of 62 changes over 0.1 eV. Whether the flat cluster of six is the lower gave the observed wetting in 50 of 59 pairs, and wrongly said 'wets' in 9 and 'does not wet' in 0, while guessing that metals alone are wetted gets 50. No nitride, silica or passivated face was among these. A search of twice the effort from another seed, on 25 random pairs of this sort, ended over 0.1 eV lower for 8 of 129 structures and as much higher for 1 (by at most 1.2 eV, or 11% of that one's binding against free atoms). It found 6 forms that the first hadn't, and missed 3. With a denser mesh (and a metal one layer thicker) or a wider sheet, the binding per atom of 12 clusters of four against free atoms moved by at most 0.09 eV (2%). Heaped less flat moved by at most 0.11 eV (10% of its mean size), but for one case whose new search missed the lowest heap, by 2.0 eV.", "doubts": ["Some of these results are doubtful; see the notes after them."], "energies_eV": {"binding per atom, against lone adatoms": {"r²SCAN+rVV10": 0.22, "RPBE": 0.22, "PBEsol": 0.23}, "binding of the last atom, against a lone adatom": {"r²SCAN+rVV10": 0.43, "RPBE": 0.44, "PBEsol": 0.47}, "energy per atom over the bulk metal": {"r²SCAN+rVV10": 0.36, "RPBE": 0.41, "PBEsol": 0.3}, "binding per atom, against free atoms": {"r²SCAN+rVV10": 1.46, "RPBE": 0.92, "PBEsol": 1.41}}, "agreement_on_the_sign": {"binding per atom, against lone adatoms": "all 3 methods agree"}, "forms_not_found": {"heaped": "Of the heaped structures that r²SCAN+rVV10 followed, 2 became flat and 1 reacted with the surface."}, "reacted_over_the_lowest_intact_in_r²SCAN+rVV10_eV": -0.98, "structures_in_r²SCAN+rVV10": {"surface_cell_ang": [[12.55, 0.0], [-1.76, 12.49]], "flat": {"shape": "a line", "raised_atoms": 0, "distances_between_neighbours_ang": [3.11], "each_atom's_nearest_in_the_slab_ang": ["Si 2.68, Si 2.76, Ti 2.92", "Si 2.62, Si 2.67, Ti 2.94"], "heights_over_the_clean_slab's_highest_atom_but_H_ang": [2.15, 2.16], "largest_move_of_a_slab_atom_but_H_ang": 0.26, "atoms'_Hirshfeld_moments_muB": [0.0, 0.0], "moment_of_the_cell_muB": 0.0, "work_function_eV": 3.5, "binding_within_the_cluster_lifted_off_and_frozen_eV": 0.07, "binding_of_that_frozen_cluster_to_the_slab_eV": 2.84, "distance_to_its_periodic_image_ang": 9.5, "atoms_from_its_middle_ang": ["Mg 1.51 -0.34 0.00", "Mg -1.51 0.34 0.00"], "nearest_slab_atoms_ang": ["Si -0.89 1.89 -2.01", "Si -2.92 -0.41 -2.14", "Si 1.73 1.14 -2.23", "Si 2.77 -1.56 -2.15", "Ti -0.22 -1.04 -2.25"]}, "reacted": {"shape": "a line", "distances_between_neighbours_ang": [3.38], "each_atom's_nearest_in_the_slab_ang": ["Si 2.62, Si 2.72, Ti 2.84, Si 2.87", "Si 2.57, Si 2.68, Si 2.79"], "heights_over_the_clean_slab's_highest_atom_but_H_ang": [2.05, 1.18], "slab_bonds_parted": {"Si–Si": 5, "Si–Ti": 2}, "largest_move_of_a_slab_atom_but_H_ang": 1.74, "atoms'_Hirshfeld_moments_muB": [0.0, 0.0], "moment_of_the_cell_muB": 0.0, "work_function_eV": 3.77, "distance_to_its_periodic_image_ang": 9.4, "atoms_from_its_middle_ang": ["Mg 1.60 0.31 0.44", "Mg -1.60 -0.31 -0.44"], "nearest_slab_atoms_ang": ["Si 0.43 -0.82 -1.93", "Si 1.91 -2.10 -0.56", "Si -2.47 1.93 -1.62", "Si 3.21 1.20 -1.57", "Si -3.14 -2.35 -1.57", "Ti 0.41 1.74 -1.71", "Ti -4.30 -0.02 -1.70"]}}, "lone_adatom": {"binding_against_the_free_atom_eV": {"r²SCAN+rVV10": 1.24, "RPBE": 0.7, "PBEsol": 1.18}, "in_r²SCAN+rVV10": {"each_atom's_nearest_in_the_slab_ang": ["Si 2.68, Si 2.68"], "heights_over_the_clean_slab's_highest_atom_but_H_ang": [2.08], "largest_move_of_a_slab_atom_but_H_ang": 0.16, "bader_charge_e": 0.82, "atoms'_Hirshfeld_moments_muB": [0.1], "moment_of_the_cell_muB": 0.8, "work_function_eV": 3.72}}, "free_atom's_unpaired_electrons": {"r²SCAN+rVV10": 0.0, "RPBE": 0.0, "PBEsol": 0.0}, "bulk_metal_cohesive_energy_eV": {"r²SCAN+rVV10": 1.82, "RPBE": 1.33, "PBEsol": 1.72}, "clean_slab_in_r²SCAN+rVV10": {"work_function_eV": 3.84}, "notes_on_the_results": {"doubts": ["With 1 and 2 Mg a reacted structure lies lower in r²SCAN+rVV10, so the intact ones that the energies use are only metastable."]}, "run_times": ["relaxations with a learned potential, and not DFT, 5 runs (97 to 98 atoms): 1 to 8 s each on one shared H100.", "search for a cluster's structures on the learned potential PET-MAD-S v1.6.0, 2 runs (97 to 98 atoms): 215 to 604 s each on 8 vCPUs (AMD EPYC).", "search for a cluster's structures on the learned potential PET-OMat-S v1.0.0, 2 runs (97 to 98 atoms): 120 to 508 s each on 8 vCPUs (AMD EPYC).", "r²SCAN+rVV10 points of a first look at a cluster, in the DFT code, 12 runs (97 to 98 atoms): 10 to 16 s each on one H100.", "r²SCAN+rVV10 points of a first look at a cluster (first steps chosen on PET-MAD-S v1.6.0, corrected to them), in the DFT code, 6 runs (97 to 98 atoms): 20 to 33 s each on one H100.", "r²SCAN+rVV10 points of a first look at a cluster (first steps chosen on PET-OMat-S v1.0.0, corrected to them), in the DFT code, 9 runs (97 to 98 atoms): 17 to 28 s each on one H100.", "r²SCAN+rVV10 points that relax a cluster (first steps chosen on PET-MAD-S v1.6.0, corrected to them), in the DFT code, 4 runs (97 to 98 atoms): 16 to 32 s each on one H100.", "r²SCAN+rVV10 points that relax a cluster (first steps chosen on PET-OMat-S v1.0.0, corrected to them), in the DFT code, 3 runs (98 atoms): 42 to 55 s each on one H100.", "r²SCAN+rVV10 points that relax a cluster, with the search for lower states (first steps chosen on PET-MAD-S v1.6.0, corrected to them), in the DFT code, 4 runs (97 to 98 atoms): 54 to 80 s each on one H100.", "r²SCAN+rVV10 points that relax a cluster, with the search for lower states (first steps chosen on PET-OMat-S v1.0.0, corrected to them), in the DFT code, 2 runs (98 atoms): 56 to 120 s each on one H100.", "r²SCAN+rVV10 points that relax a cluster, with the search for lower states, in the DFT code, 3 runs (97 to 98 atoms): 68 to 110 s each on one H100.", "RPBE points that relax a cluster, with the search for lower states, in the DFT code, 2 runs (97 to 98 atoms): 28 to 33 s each on one H100.", "PBEsol points that relax a cluster, with the search for lower states, in the DFT code, 2 runs (97 to 98 atoms): 27 to 28 s each on one H100.", "r²SCAN+rVV10 single points of a cluster lifted off its slab, with the search for lower states, in the DFT code (2 atoms): 10 s on one H100.", "r²SCAN+rVV10 relaxation of a clean slab (96 atoms): 940 s on 16 vCPUs (AMD EPYC).", "test of whether clusters break a slab's bonds, on the learned potential PET-MAD-S v1.6.0 (100 atoms): 149 s on 4 vCPUs (AMD EPYC).", "test of whether clusters break a slab's bonds, on the learned potential PET-OMat-S v1.0.0 (100 atoms): 66 s on 4 vCPUs (AMD EPYC).", "drawing of a cluster's random starts, 14 runs (97 to 102 atoms): 2 to 4 s each on 4 vCPUs (AMD EPYC).", "RPBE relaxation of a clean slab, 2 runs (96 atoms): 62 to 275 s each on 16 vCPUs (AMD EPYC).", "PBEsol relaxation of a clean slab, 2 runs (96 atoms): 104 to 673 s each on 16 vCPUs (Intel Xeon).", "r²SCAN+rVV10 single point of a clean slab, with the search for lower states, in the DFT code (96 atoms): 732 s on 16 vCPUs (AMD EPYC).", "r²SCAN+rVV10 states of a free atom in the DFT code (1 atoms): 36 s on 8 vCPUs (AMD EPYC).", "r²SCAN+rVV10 relaxation of a bulk metal in the DFT code (2 atoms): 15 s on 8 vCPUs (AMD EPYC).", "RPBE single point of a clean slab, with the search for lower states, in the DFT code (96 atoms): 512 s on 16 vCPUs (AMD EPYC).", "RPBE states of a free atom in the DFT code (1 atoms): 7 s on 8 vCPUs (AMD EPYC).", "RPBE relaxation of a bulk metal in the DFT code (2 atoms): 7 s on 8 vCPUs (AMD EPYC).", "PBEsol single point of a clean slab, with the search for lower states, in the DFT code (96 atoms): 414 s on 16 vCPUs (Intel Xeon).", "PBEsol states of a free atom in the DFT code (1 atoms): 6 s on 8 vCPUs (AMD EPYC).", "PBEsol relaxation of a bulk metal in the DFT code (2 atoms): 7 s on 8 vCPUs (AMD EPYC)."]}